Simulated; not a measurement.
{"formula": "Ag(AsF6)F", "space_group": "Imma", "property": "orbital make-up of the electronic states", "method": {"name": "r²SCAN, with Löwdin's projections of the states", "program": "our DFT code", "known_error": "In our tests on 61 crystals, our DFT code and VASP agreed within 0.05 eV on a centre and 1 point on a share nine times in ten, but another choice of orbitals often changes a share by 10 to 60% of itself, and typically moves a centre by 0.1 eV, or by 0.3 for an early metal's d and 0.7 for a metal's p."}, "notes": ["Our DFT code projects the states on free atoms' orbitals, made orthogonal by Löwdin's method, and our own script averages over energy, so counts and shares are approximate.", "A shell's centre is the mean energy of the middle 80% of its filled states, over all its element's atoms, and its marks are the means around their 10% and 90% points. Its count includes its share of the bonds, so a formally empty shell has one too.", "What a shell has below the lowest energy that is counted, as in the 2s bands of N, O and F, is left out, so its count can be short.", "Energies are from the valence-band top, and states are counted down to −12 eV, or −17 for As 4s. A shell may have gaps between its marks, so its centre is a mean and needn't be a level. Weight in a distant band can pull a mark far out, and the centre too.", "The shares of the highest filled and the lowest empty state are means over any states that are degenerate with them. Those within 0.3 eV can differ, since a flatter band nearby can outweigh that state.", "The rest of the states lies in shells that aren't named, such as most elements' outer s, or in no orbital, as between the atoms. Most metals' empty p shells aren't projected on, so their neighbours' counts and shares take in part of that weight.", "The remaining notes are on the crystal's structure and ground state.", "r²SCAN can choose the wrong magnetic order, or give one to a crystal that really has none."], "caution": "The crystal's structure or ground state is in some doubt; see the notes after the results.", "structure": {"cell": {"a": 7.554, "b": 11.202, "c": 6.528}, "sites": [["Ag", "4c", 0.25, 0.25, 0.25], ["As", "4a", 0, 0, 0], ["F", "4e", 0, 0.25, 0.3576], ["F", "8h", 0, 0.0011, 0.262], ["F", "16j", 0.1646, 0.1112, 0.9983]], "relaxed_in": "r²SCAN", "starting_structure": "a guess, made by putting other elements into another crystal's structure, and relaxing or resizing it with learned potentials"}, "values": {"filled_shells": {"Ag 4d": {"electrons_per_atom": 9.3, "centre_eV": -1.87, "lower_mark_eV": -4.4, "upper_mark_eV": -0.3}, "As 4s": {"electrons_per_atom": 0.6, "centre_eV": -9.61, "lower_mark_eV": -9.7, "upper_mark_eV": -9.6}, "As 4p": {"electrons_per_atom": 0.9, "centre_eV": -5.86, "lower_mark_eV": -6.2, "upper_mark_eV": -4.5}, "F 2p": {"electrons_per_atom": 5.5, "centre_eV": -2.97, "lower_mark_eV": -5.8, "upper_mark_eV": -1.3}}, "shares_within_0.3_eV_of_the_valence_band_top_percent": {"Ag 4d": 56, "F 2p": 41, "the rest": 2}, "shares_within_0.3_eV_of_the_conduction_band_bottom_percent": {"Ag 4d": 59, "F 2p": 34, "the rest": 6}, "shares_of_the_highest_filled_state_percent": {"Ag 4d": 49, "F 2p": 49, "the rest": 2}, "shares_of_the_lowest_empty_state_percent": {"Ag 4d": 61, "F 2p": 33, "As 4s": 1, "the rest": 6}}, "ground_state": {"method": "r²SCAN", "program": "our DFT code", "energy_above_hull_meV_per_atom": 0, "magnetic_order": "antiferromagnetic"}, "notes_on_the_results": {"notes": ["The remaining notes are on the crystal's structure and ground state.", "Without a U, the gap in r²SCAN of a compound with moments on an open d shell can be several times too narrow."]}, "run_times": {"this_property": ["Our DFT code, r²SCAN single point with density of states (18 atoms, 5×5×5 k-mesh, 11×11×11 k-mesh for the density of states, spin-polarised): 82 s on 16 vCPUs (AMD EPYC)."]}}